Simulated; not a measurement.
{"formula": "FrLi3Te2", "space_group": "C2/m", "property": "band gap", "method": {"name": "HSE06, without phonons or spin–orbit coupling, but for the values that name the coupling", "program": "dft", "known_error": "In our tests on 150 semiconductors to which it gave 1 to 4 eV, HSE06 missed the measured gap by 0.3 eV on average, and was up to about 1 eV too narrow in ionic ones."}, "notes": ["The change that spin–orbit coupling makes to the gap is from HSE06 made self-consistent with it.", "In our tests on 16 gaps under 4 eV, HSE06 with the coupling was 0.2 eV narrower than measured on average, and it can be 1 eV narrower in an ionic crystal.", "The remaining notes are on the crystal's structure and ground state.", "Nearly all the compounds of Fr from which the hull is built are copies of like elements' compounds, so a missing competing phase is likelier than usual."], "structure": {"cell": {"a": 18.112, "b": 4.704, "c": 9.268, "beta": 112.41}, "sites": [["Fr", "4i", 0.1328, 0, 0.042], ["Li", "4i", 0.0657, 0, 0.3994], ["Li", "4i", 0.3097, 0, 0.5355], ["Li", "4i", 0.407, 0, 0.3775], ["Te", "4i", 0.1954, 0, 0.6652], ["Te", "4i", 0.4736, 0, 0.7329]], "relaxed_in": "r²SCAN+rVV10", "starting_structure": "a guess, made by putting other elements into another crystal's structure, with its cell estimated from like compounds, by learned potentials and a fit to DFT's volumes"}, "values": {"band_gap_eV": 3.15, "gap_type": "direct", "valence_top_at": "Γ", "conduction_bottom_at": "Γ", "least_direct_gap_eV": 3.15, "band_gap_with_spin_orbit_eV": 2.9, "least_direct_gap_with_spin_orbit_eV": 2.9}, "ground_state": {"method": "r²SCAN+rVV10", "program": "dft", "energy_above_hull_meV_per_atom": 18, "band_gap_eV": 2.88, "band_gap_with_spin_orbit_eV": 2.67, "magnetic_order": "none"}, "run_times": {"this_property": ["HSE06 single point with band energies (12 atoms, 36 k-points, bands at 7 k-points): 41 s on 32 vCPUs (Intel Xeon).", "HSE06 single point (12 atoms, 15 k-points): 17 s on 16 vCPUs (Intel Xeon).", "HSE06+SOC single point (12 atoms, 15 k-points): 5.3 min on 32 vCPUs (Intel Xeon).", "Together these used 3.2 vCPU-hours."]}}